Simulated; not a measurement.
{"formula": "Fr2SeBr6", "space_group": "Fm-3m", "property": "effective masses", "method": {"name": "r²SCAN+rVV10 without spin–orbit coupling or phonons, as the bare bands' conductivity masses, averaged over each edge's carriers at 300 K", "program": "The DFT code and BoltzTraP2 26.3.1", "known_error": "In our tests against HSE06 with spin–orbit coupling, r²SCAN's mean masses were 8% off for the electrons of 12 semiconductors and 13% off for the holes of nine, which were mostly too light."}, "notes": ["The distance to the next band is the least at one k-point, among the states within 0.1 eV of the edge.", "Spin–orbit coupling on its heavy atoms can change the masses markedly.", "Spin–orbit coupling splits a degenerate valence top, and in our tests on nine cubic crystals made the holes' density-of-states mass 1.8 times lighter.", "The remaining notes are on the crystal's structure and ground state.", "Nearly all the compounds of Fr from which the hull is built are copies of like elements' compounds, so a missing competing phase is likelier than usual.", "The gap of a halide in r²SCAN+rVV10 is typically 25 to 35% too narrow, by our tests.", "With spin–orbit coupling a gap in r²SCAN+rVV10 is usually too narrow, so it needn't be nearer the real one than the gap without."], "caution": "Some of these results are doubtful; see the notes after them.", "values": {"electron_mass_mₑ": 0.45, "electron_density_of_states_mass_mₑ": 1.1, "effective_density_of_conduction_states_at_300_K_per_cm3": 2.9e+19, "conduction_bottom_at": "L", "distance_to_the_next_conduction_band_eV": 1.0, "hole_mass_mₑ": 1.9, "hole_density_of_states_mass_mₑ": 7.6, "effective_density_of_valence_states_at_300_K_per_cm3": 5.2e+20, "valence_top_at": "Γ", "distance_to_the_next_valence_band_eV": 0.0}, "structure": {"cell": {"a": 10.807}, "sites": [["Fr", "8c", 0.25, 0.25, 0.25], ["Se", "4a", 0, 0, 0], ["Br", "24e", 0.2401, 0, 0]], "relaxed_in": "r²SCAN+rVV10", "starting_structure": "a guess, made by putting other elements into another crystal's structure, with its cell estimated from like compounds, by learned potentials and a fit to DFT's volumes"}, "ground_state": {"method": "r²SCAN+rVV10", "program": "dft", "energy_above_hull_meV_per_atom": 0, "magnetic_order": "none"}, "notes_on_the_results": {"notes": ["Three bands meet at the valence top, to within 5 meV.", "HSE06 puts the valence top at W, so the holes' masses may differ from these."]}, "run_times": {"this_property": ["r²SCAN+rVV10 single point with band energies, 2 runs (9 atoms, 3×3×3 k-mesh): 30 s (bands at 6 k-points) and 37 s (bands at 16 k-points) on 4 vCPUs (Intel Xeon).", "r²SCAN+rVV10 single point with band energies, 4 runs (9 atoms, 3×3×3 k-mesh): from 12 s (bands at 96 k-points) to 32 s (bands at 320 k-points) on 16 vCPUs (Intel Xeon), summing to 92 s.", "BoltzTraP2, band interpolation and Boltzmann transport (9 atoms, 7 bands, 323 irreducible k-points): 10 s on 4 vCPUs (Intel Xeon).", "Together these used 30 vCPU-minutes."]}}